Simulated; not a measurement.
{"formula": "Sr2BiPoO6", "space_group": "P2_1/c", "property": "plasma frequency and Fermi velocity", "method": {"name": "r²SCAN", "program": "The DFT code and BoltzTraP2 26.3.1", "known_error": "In our tests on 28 metals, its plasma frequencies missed the measured ones by 13% in the median and were mostly too high, most of all in the magnets Fe and FeSn, at 1.7 and 2.6 times the measured."}, "notes": ["BoltzTraP2 interpolated the bands from 185 irreducible k-points. The sums over the Fermi surface are at 300 K, without spin–orbit coupling. The plasma frequency is Drude's, unscreened. All electrons are taken to have one mean free path λ, which isn't calculated. Correlations that make electrons heavier are left out.", "The remaining notes are on the crystal's structure and ground state.", "Rough estimates, from structures that learned potentials relaxed, put some other structures of this formula higher, and DFT didn't calculate them.", "Nearly all the compounds of Po from which the hull is built are copies of like elements' compounds, so a missing competing phase is likelier than usual."], "structure": {"cell": {"a": 5.963, "b": 6.166, "c": 10.413, "beta": 124.9}, "sites": [["Sr", "4e", 0.2357, 0.0506, 0.7496], ["Bi", "2a", 0, 0, 0], ["Po", "2d", 0.5, 0, 0.5], ["O", "4e", 0.1509, 0.1987, 0.4464], ["O", "4e", 0.2486, 0.7075, 0.4439], ["O", "4e", 0.3585, 0.0416, 0.2546]], "relaxed_in": "r²SCAN", "starting_structure": "a guess, made by putting other elements into another crystal's structure, with its cell estimated from like compounds, by learned potentials and a fit to DFT's volumes"}, "values": {"plasma_frequency_eV": 2.95, "rms_fermi_velocity_1e5_m_per_s": 5.87, "resistivity_times_mean_free_path_1e-16_ohm_m2": 33.8, "lowest_plasma_frequency_eV": 2.86, "highest_plasma_frequency_eV": 3.0, "resistivity_times_mean_free_path_along_best_axis_1e-16_ohm_m2": 32.5, "resistivity_times_mean_free_path_along_worst_axis_1e-16_ohm_m2": 35.2}, "ground_state": {"method": "r²SCAN", "program": "dft", "energy_above_hull_meV_per_atom": 22, "magnetic_order": "none"}, "notes_on_the_results": {"notes": ["The plasma frequency is 3.00 eV along a, 2.98 along b and 2.86 normal to the ab plane, with a root mean square of 2.95. On their own k-mesh, these sums have 0.15 states per eV and atom at the Fermi level.", "The resistivity times λ is 32.5 × 10⁻¹⁶ Ω m² along b, 33.9 along a and 35.2 normal to the ab plane, with a harmonic mean of 33.8."]}, "run_times": {"this_property": ["r²SCAN single point with band energies, 3 runs (20 atoms, 150 k-points): from 15 s (bands at 74 k-points) to 3.0 min (bands at 320 k-points) on 16 vCPUs, summing to 3.6 min.", "BoltzTraP2, band interpolation and Boltzmann transport, 2 runs (20 atoms, 4 bands): 3 s (74 irreducible k-points) and 3 s (185 irreducible k-points) on 4 vCPUs (Intel Xeon).", "Together these used 58 vCPU-minutes."]}}